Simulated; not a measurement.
{"formula": "Sc3Mg2Al", "space_group": "P-3m1", "property": "orbital make-up of the electronic states", "method": {"name": "r²SCAN, with Löwdin's projections of the states", "program": "our DFT code", "known_error": "In our tests on 61 crystals, our DFT code and VASP agreed within 0.05 eV on a centre and 1 point on a share nine times in ten, but another choice of orbitals often changes a share by 10 to 60% of itself, and typically moves a centre by 0.1 eV, or by 0.3 for an early metal's d and 0.7 for a metal's p."}, "notes": ["Our DFT code projects the states on free atoms' orbitals, made orthogonal by Löwdin's method, and our own script averages over energy, so counts and shares are approximate.", "A shell's centre is the mean energy of the middle 80% of its filled states, over all its element's atoms, and its marks are the means around their 10% and 90% points. Its count includes its share of the bonds, so a formally empty shell has one too.", "Energies are from the Fermi level, and states are counted down to −17 eV. A shell may have gaps between its marks, so its centre is a mean and needn't be a level. Weight in a distant band can pull a mark far out, and the centre too.", "Densities of states are of both spins, and are converged to about 5%, except beside narrow peaks and in dips. Those at the Fermi level are averaged over about 0.1 eV, so beside a steep edge they take in its tail.", "The rest of the states lies in shells that aren't named, such as most elements' outer s, or in no orbital, as between the atoms. Most metals' empty p shells aren't projected on, so their neighbours' counts and shares take in part of that weight.", "The d shell of Sc is wide enough to take in part of the neighbours' states, so its weight in the filled states and at the Fermi level can be too high."], "values": {"filled_shells": {"Sc 3d": {"electrons_per_atom": 2.0, "centre_eV": -1.1, "lower_mark_eV": -3.1, "upper_mark_eV": -0.1}, "Al 3p": {"electrons_per_atom": 3.0, "centre_eV": -1.98, "lower_mark_eV": -3.9, "upper_mark_eV": -0.8}}, "states_at_the_fermi_level_per_eV_per_atom": 0.86, "mean_states_per_eV_per_atom_in_ranges_from_the_fermi_level": {"−1.5 to 0 eV": 0.79, "−0.3 to 0 eV": 1.01, "0 to 0.3 eV": 0.69, "0 to 1.5 eV": 0.84}, "shares_at_the_fermi_level_percent": {"Sc 3d": 79, "Al 3p": 5, "the rest": 17}, "states_at_the_fermi_level_per_eV_per_atom_of_its_element": {"Sc 3d": 1.35, "Al 3p": 0.24}}, "structure": {"cell": {"a": 4.96, "c": 6.09}, "sites": [["Sc", "1a", 0, 0, 0], ["Sc", "2d", "1/3", "2/3", 0.3422], ["Mg", "2d", "1/3", "2/3", 0.8419], ["Al", "1b", 0, 0, 0.5]], "relaxed_in": "r²SCAN", "starting_structure": "a guess, made by putting other elements into a known structure and scaling its cell"}, "ground_state": {"method": "r²SCAN", "program": "our DFT code", "energy_above_hull_meV_per_atom": 12, "magnetic_order": "none"}, "notes_on_the_results": {"notes": ["Within 1.5 eV of the Fermi level the density of states, per eV and atom and averaged over about 0.1 eV, is highest (1.56) at the upper end of that range. Within 1.5 eV of the Fermi level it is lowest (0.55) at −0.65 eV."]}, "run_times": {"this_property": ["Our DFT code, r²SCAN single point with density of states (6 atoms, 384 k-points, 2,475-point k-mesh for the density of states): 9 s on 16 vCPUs (AMD EPYC)."]}}